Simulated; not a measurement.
{"material": "R-3m B₆As(10-11) on F-43m BP(110)", "family": "junctions of semiconductors and insulators", "design": {"substrate": "BP", "film": "B6As", "fit": 1}, "method": "One abrupt interface between two stoichiometric slabs in vacuum, at 0 K, with the film strained to the substrate. Indices are on the axes of each space group's standard setting. Each crystal was relaxed beforehand in r²SCAN+rVV10 in VASP. The learned potential PET-MAD ranked its faces and endings, and with D3 chose the arrangement, and but for magnetic metals and some other magnets set the film's thinning and inner displacements and each slab's far face, which DFT holds as they are. r²SCAN+rVV10 in our DFT code (PAW, 480 eV, dipole correction) relaxed up to 6 Å on each side of the interface, and the same atoms of each slab alone, for up to three pairs of endings. The values are those of the pair with the highest work of separation less the cost of its two cuts, which is the potential's less what the bare slabs gain in DFT. Band edges are those of the unstrained bulk crystals in HSE06, plus any spin–orbit shift from r²SCAN in VASP, lined up by the atoms' potentials in each slab's middle, and followed to the interface along any field there.", "check_against_measurements": {"summary": "The valence offsets were compared with published measurements on 103 pairs, whatever face was measured, and the conduction offsets on 40, many of them derived from measured gaps. They were 0.91 and 0.93 eV off (root mean square). Half of the valence offsets were within 0.38 eV, but 19 missed by over 1 eV, and the worst by 3.9 eV. Sorted afterwards, those with a face that is said to be made neutral by a partly filled plane, or with a warning of a field, did no better than predicting no change, and those with a gap of over 6 eV were about 1.2 eV off. The work and the dipole are unchecked. About a fifth of the library was added after this comparison: most of its magnets, ordered alloys and semimetals, every crystal of over 24 atoms, and those with Pr, Nd or a noble gas.", "properties": {"valence offset": {"bar": "missed, with a mean error in a change of 0.92 eV, against a bar of 0.35 and 1.76 for predicting no change", "least_change_taken_as_resolved": "0.95 eV"}, "conduction offset": {"bar": "missed, with a mean error in a change of 0.70 eV, against a bar of 0.35 and 1.42 for predicting no change", "least_change_taken_as_resolved": "0.95 eV"}}}, "known_limit": "Our DFT code often warns that a k-mesh, which is shifted off Γ, lacks the crystal's symmetry. For 107 bulk crystals with that warning, the HSE06 gaps were within 0.1 eV of VASP's. Its effect on the slabs is untested.", "warnings": ["Nothing tests how far the two crystals would react in time, or whether this interface could be grown. Other faces, endings or oxygen contents can give very different values."], "caution": "Some of these results are doubtful; see the notes after them.", "substrate": {"formula": "BP", "space_group": "F-43m", "lattice_lengths_A": [4.527, 4.527, 4.527], "face": "(110)", "cells_in_the_ending": 1, "outer_planes_before_relaxing": "BP, BP at 1.6 Å", "on_the_relaxed_bare_face": "each element's outermost atom lies at a depth of 0.0 Å for P and 0.5 Å for B", "hse06_gap_eV": 1.95, "r2scan_rvv10_gap_without_spin_orbit_coupling_eV": 1.38, "spin_orbit_coupling_included": false, "bare_ionisation_energy_eV": 6.09, "bare_electron_affinity_eV": 4.14}, "film": {"formula": "B6As", "space_group": "R-3m", "lattice_lengths_A": [6.13, 6.13, 11.879], "face": "(10-11)", "cells_in_the_ending": 1, "outer_planes_before_relaxing": "As, B₂ at 0.5 Å, B₂ at 1.1 Å, B₄ at 1.9 Å", "on_the_relaxed_bare_face": "each element's outermost atom lies at a depth of 0.0 Å for As and 0.9 Å for B", "note": "The lattice lengths are the unstrained crystal's, and the bare levels the strained film's.", "hse06_gap_eV": 3.39, "r2scan_rvv10_gap_without_spin_orbit_coupling_eV": 2.84, "spin_orbit_coupling_included": true, "bare_ionisation_energy_eV": 7.7, "bare_electron_affinity_eV": 4.31}, "fit": "1 cell of B₆As(10-11) on 2 of BP(110), with [01-1-1] along [1-1-2], in 29.0 Å² and 112 atoms; the film is strained by +4.4% and +4.4% in the plane and −1.8% along its normal", "values": {"valence_offset_eV": -1.49, "conduction_offset_eV": -0.05, "work_of_separation_J_per_m2": 3.57, "shortest_distance_across_A": 1.8, "interface_dipole_eV": 0.12, "alignment": "between types I and II, as the two conduction edges are nearly level"}, "standard_errors": {}, "definitions": {"valence_offset_eV": "The film's valence edge less the substrate's.", "conduction_offset_eV": "The film's conduction edge less the substrate's.", "work_of_separation_J_per_m2": "The energy to part the interface into two relaxed slabs, with the film still strained.", "shortest_distance_across_A": "The shortest distance between an atom of the substrate and one of the film.", "interface_dipole_eV": "How far joining raises the film's levels against the substrate's, from where a common vacuum level puts them."}, "search": ["the learned potential PET-MAD, with D3's dispersion, relaxed 32 placings, and has a work of separation of 3.52 J/m² for this one", "BP ends, before relaxing and in one cell of its face, in BP, BP at 1.6 Å", "B₆As ends, before relaxing and in one cell of its face, in As, B₂ at 0.5 Å, B₂ at 1.1 Å, B₄ at 1.9 Å"], "other_endings": [], "bonding": "shortest distance across 1.80 Å (B–B, the film's atom first); contacts within 1.17 times their covalent radii and 0.7 Å of both atoms' shortest: B–B 3.5 per nm² at 1.80 Å, B–P 3.5 per nm² at 2.03 Å, As–B 3.5 per nm² at 2.17 Å, As–P 3.5 per nm² at 2.43 Å", "structure": {"cell_A": [[3.201, 4.527, 0.0], [-3.201, 4.527, 0.0], [0.0, 0.0, 53.76]], "symbols": "B P B P B P B P B P B P B P B P B P B P B P B P B P B P B P B P B P B P B P B P B P B P B P B P B P B P B P B P As B B B B B B B B B B B B As As B B B B B B B B B B B B As As B B B B B B B B B B B B As As B B B B B B B B B B B B As", "substrate_atoms": 56, "positions_from_the_learned_potential_A": [[-1.6, 6.56, 7.1], [0.0, 1.09, 6.63], [0.0, 0.0, 8.35], [1.6, 3.43, 8.37], [-1.6, 6.79, 9.98], [0.0, 1.13, 9.97], [0.0, 0.0, 11.58], [1.6, 3.4, 11.58], [1.6, 2.26, 13.18], [0.0, 1.13, 13.18], [0.0, 0.0, 14.78], [1.6, 3.4, 14.78], [1.6, 2.26, 16.38], [0.0, 1.13, 16.38], [0.0, 0.0, 17.98], [1.6, 3.4, 17.98], [1.6, 2.26, 19.58], [0.0, 1.13, 19.58], [0.0, 0.0, 21.18], [1.6, 3.4, 21.18], [1.6, 2.27, 22.79], [-0.0, 1.14, 22.76], [-3.2, 4.53, 24.34], [1.6, 3.39, 24.41], [-1.59, 6.79, 26.03], [0.01, 1.14, 25.91], [3.09, 4.59, 27.5], [1.63, 3.4, 27.67], [1.6, 6.56, 7.1], [0.0, 5.61, 6.63], [0.0, 4.53, 8.35], [-1.6, 3.43, 8.37], [1.6, 6.79, 9.98], [0.0, 5.66, 9.97], [0.0, 4.53, 11.58], [-1.6, 3.4, 11.58], [1.6, 6.79, 13.18], [-0.0, 5.66, 13.18], [0.0, 4.53, 14.78], [-1.6, 3.4, 14.78], [-1.6, 2.26, 16.38], [-0.0, 5.66, 16.38], [0.0, 4.53, 17.98], [-1.6, 3.4, 17.98], [1.6, 6.79, 19.58], [-0.0, 5.66, 19.58], [0.0, 4.53, 21.18], [-1.6, 3.4, 21.18], [1.6, 6.79, 22.76], [-0.0, 5.65, 22.8], [-0.01, 4.52, 24.41], [-1.61, 3.39, 24.35], [1.58, 6.78, 25.91], [-0.0, 5.64, 26.05], [-0.08, 4.52, 27.7], [-1.57, 3.38, 27.49], [2.41, 3.85, 47.13], [-0.79, 4.75, 46.29], [-0.79, 3.1, 46.25], [0.71, 3.91, 45.92], [-2.3, 3.91, 45.92], [-1.86, 5.48, 45.06], [0.27, 5.48, 45.06], [0.21, 2.37, 44.99], [1.4, 6.89, 44.99], [-2.23, 3.93, 44.16], [0.64, 3.93, 44.16], [-0.8, 4.88, 43.71], [-0.8, 3.07, 43.5], [2.41, 3.88, 43.13], [-0.8, 6.18, 42.15], [-0.8, 2.49, 41.83], [2.4, 5.17, 41.6], [0.61, 1.62, 41.14], [1.0, 6.13, 41.14], [-1.78, 3.18, 40.34], [0.19, 3.19, 40.34], [-3.01, 4.61, 40.2], [1.42, 4.6, 40.21], [1.0, 6.17, 39.4], [0.61, 1.66, 39.41], [-0.79, 2.61, 38.94], [2.41, 5.3, 38.71], [-0.79, 6.14, 38.4], [-0.8, 3.91, 37.39], [2.4, 4.75, 37.07], [-0.8, 7.44, 36.84], [-2.59, 3.88, 36.38], [1.0, 3.86, 36.38], [1.42, 5.44, 35.58], [0.19, 0.92, 35.58], [0.19, 6.87, 35.44], [1.42, 2.34, 35.45], [1.0, 3.9, 34.64], [-2.59, 3.92, 34.65], [2.41, 4.88, 34.18], [-0.79, 7.56, 33.95], [-0.79, 3.87, 33.65], [-0.79, 1.65, 32.64], [-0.79, 7.0, 32.3], [-0.79, 5.15, 32.09], [0.62, 6.13, 31.64], [1.0, 1.58, 31.63], [1.44, 3.15, 30.82], [0.19, 7.69, 30.77], [0.22, 4.57, 30.73], [-1.79, 4.56, 30.69], [0.99, 1.61, 29.92], [0.64, 6.14, 29.93], [-0.88, 7.04, 29.35], [-0.66, 5.22, 29.26], [-0.78, 1.59, 28.9]], "relaxed_positions_A": [[-1.6, 6.56, 7.1], [0.0, 1.09, 6.63], [0.0, 0.0, 8.35], [1.6, 3.43, 8.37], [-1.6, 6.79, 9.98], [0.0, 1.13, 9.97], [0.0, 0.0, 11.58], [1.6, 3.4, 11.58], [1.6, 2.26, 13.18], [0.0, 1.13, 13.18], [0.0, 0.0, 14.78], [1.6, 3.4, 14.78], [1.6, 2.26, 16.38], [0.0, 1.13, 16.38], [0.0, 0.0, 17.98], [1.6, 3.4, 17.98], [1.6, 2.26, 19.58], [0.0, 1.13, 19.58], [0.0, 0.0, 21.18], [1.6, 3.4, 21.18], [1.6, 2.26, 22.79], [-0.0, 1.13, 22.77], [-3.2, 4.53, 24.35], [1.6, 3.4, 24.41], [-1.59, 6.79, 26.03], [0.01, 1.15, 25.92], [3.1, 4.59, 27.51], [1.64, 3.41, 27.67], [1.6, 6.56, 7.1], [0.0, 5.61, 6.63], [0.0, 4.53, 8.35], [-1.6, 3.43, 8.37], [1.6, 6.79, 9.98], [0.0, 5.66, 9.97], [0.0, 4.53, 11.58], [-1.6, 3.4, 11.58], [1.6, 6.79, 13.18], [0.0, 5.66, 13.18], [0.0, 4.53, 14.78], [-1.6, 3.4, 14.78], [-1.6, 2.26, 16.38], [0.0, 5.66, 16.38], [0.0, 4.53, 17.98], [-1.6, 3.4, 17.98], [1.6, 6.79, 19.58], [0.0, 5.66, 19.58], [0.0, 4.53, 21.18], [-1.6, 3.4, 21.18], [1.6, 6.79, 22.77], [-0.0, 5.65, 22.8], [-0.01, 4.52, 24.42], [-1.61, 3.39, 24.35], [1.57, 6.77, 25.92], [-0.01, 5.64, 26.05], [-0.08, 4.53, 27.72], [-1.55, 3.39, 27.49], [2.42, 3.87, 47.17], [-0.78, 4.77, 46.34], [-0.78, 3.12, 46.3], [0.73, 3.93, 45.96], [-2.28, 3.93, 45.96], [-1.85, 5.5, 45.1], [0.29, 5.5, 45.11], [0.22, 2.39, 45.03], [1.42, 6.91, 45.04], [-2.22, 3.95, 44.2], [0.66, 3.95, 44.2], [-0.78, 4.9, 43.75], [-0.78, 3.09, 43.54], [2.42, 3.9, 43.17], [-0.78, 6.2, 42.19], [-0.78, 2.51, 41.87], [2.42, 5.2, 41.64], [0.63, 1.64, 41.18], [1.01, 6.15, 41.18], [-1.77, 3.2, 40.38], [0.21, 3.21, 40.38], [-3.0, 4.63, 40.25], [1.43, 4.62, 40.25], [1.02, 6.19, 39.45], [0.63, 1.68, 39.45], [-0.78, 2.63, 38.99], [2.42, 5.32, 38.76], [-0.78, 6.16, 38.44], [-0.78, 3.93, 37.43], [2.42, 4.77, 37.11], [-0.78, 7.46, 36.88], [-2.57, 3.9, 36.42], [1.01, 3.88, 36.42], [1.43, 5.46, 35.62], [0.21, 0.94, 35.62], [0.21, 6.89, 35.49], [1.43, 2.36, 35.49], [1.02, 3.92, 34.69], [-2.57, 3.94, 34.69], [2.42, 4.9, 34.23], [-0.78, 7.58, 34.0], [-0.78, 3.89, 33.68], [-0.78, 1.66, 32.67], [-0.77, 7.01, 32.33], [-0.79, 5.16, 32.12], [0.64, 6.14, 31.66], [1.01, 1.59, 31.66], [1.45, 3.16, 30.84], [0.19, 7.7, 30.79], [0.23, 4.59, 30.75], [-1.77, 4.57, 30.72], [1.01, 1.61, 29.94], [0.65, 6.16, 29.94], [-0.87, 7.06, 29.36], [-0.65, 5.23, 29.27], [-0.76, 1.59, 28.91]], "largest_force_eV_per_A": 0.015}, "notes_on_the_results": {"warnings": ["Alone, the slab of B₆As has states deep in its gap, as a face that isn't fully reconstructed does. Its bare levels, the dipole and the work may therefore be far from a real surface's, and so may the line-up where the crystals hardly bond.", "The joined cell has next to no gap in r²SCAN, so the offsets depend on how the states there are filled."]}, "run_times": ["structure search with the learned potential PET-MAD and D3 (112 atoms): 289 s on 16 vCPUs (AMD EPYC).", "r²SCAN+rVV10 potentials and edges of a bulk crystal in our DFT code, 2 runs (2 to 14 atoms): 6 s each on 16 vCPUs (AMD EPYC, Intel Xeon).", "HSE06 band edges of a bulk crystal in our DFT code, 2 runs (2 to 14 atoms): 7 s each on 16 vCPUs (AMD EPYC, Intel Xeon).", "r²SCAN+rVV10 relaxation of a slab in our DFT code, 3 runs (56 to 112 atoms): 50 to 215 s each on 16 vCPUs (AMD EPYC, Intel Xeon).", "r²SCAN+rVV10 single point of a slab in our DFT code, 3 runs (56 to 112 atoms): 12 to 53 s each on 16 vCPUs (AMD EPYC)."]}